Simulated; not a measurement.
{"material": "F-43m InSb(110) on Immm LiC(101)", "family": "junctions of semiconductors and insulators", "design": {"substrate": "LiC", "film": "InSb", "fit": 1}, "method": "One abrupt interface between two stoichiometric slabs in vacuum, at 0 K, with the film strained to the substrate. Indices are on the axes of each space group's standard setting. Each crystal was relaxed beforehand in r²SCAN+rVV10 in VASP. The learned potential PET-MAD ranked its faces and endings, and with D3 chose the arrangement, and but for magnetic metals and some other magnets set the film's thinning and inner displacements and each slab's far face, which DFT holds as they are. r²SCAN+rVV10 in our DFT code (PAW, 480 eV, dipole correction) relaxed up to 6 Å on each side of the interface, and the same atoms of each slab alone, for up to three pairs of endings. The values are those of the pair with the highest work of separation less the cost of its two cuts, which is the potential's less what the bare slabs gain in DFT. Band edges are those of the unstrained bulk crystals in HSE06, plus any spin–orbit shift from r²SCAN in VASP, lined up by the atoms' potentials in each slab's middle, and followed to the interface along any field there.", "check_against_measurements": {"summary": "The valence offsets were compared with published measurements on 103 pairs, whatever face was measured, and the conduction offsets on 40, many of them derived from measured gaps. They were 0.91 and 0.93 eV off (root mean square). Half of the valence offsets were within 0.38 eV, but 19 missed by over 1 eV, and the worst by 3.9 eV. Sorted afterwards, those with a face that is said to be made neutral by a partly filled plane, or with a warning of a field, did no better than predicting no change, and those with a gap of over 6 eV were about 1.2 eV off. The work and the dipole are unchecked. About a fifth of the library was added after this comparison: most of its magnets, ordered alloys and semimetals, every crystal of over 24 atoms, and those with Pr, Nd or a noble gas.", "properties": {"valence offset": {"bar": "missed, with a mean error in a change of 0.92 eV, against a bar of 0.35 and 1.76 for predicting no change", "least_change_taken_as_resolved": "0.95 eV"}, "conduction offset": {"bar": "missed, with a mean error in a change of 0.70 eV, against a bar of 0.35 and 1.42 for predicting no change", "least_change_taken_as_resolved": "0.95 eV"}}}, "known_limit": "Our DFT code often warns that a k-mesh, which is shifted off Γ, lacks the crystal's symmetry. For 107 bulk crystals with that warning, the HSE06 gaps were within 0.1 eV of VASP's. Its effect on the slabs is untested.", "warnings": ["Nothing tests how far the two crystals would react in time, or whether this interface could be grown. Other faces, endings or oxygen contents can give very different values."], "caution": "Some of these results are doubtful; see the notes after them.", "substrate": {"formula": "LiC", "space_group": "Immm", "lattice_lengths_A": [3.582, 4.812, 5.329], "face": "(101)", "cells_in_the_ending": 1, "outer_planes_before_relaxing": "Li, C₂ at 0.7 Å, Li at 1.4 Å, Li at 3.0 Å", "on_the_relaxed_bare_face": "each element's outermost atom lies at a depth of 0.0 Å for Li and 0.5 Å for C", "hse06_gap_eV": 4.64, "r2scan_rvv10_gap_without_spin_orbit_coupling_eV": 3.68, "spin_orbit_coupling_included": false, "bare_ionisation_energy_eV": 6.39, "bare_electron_affinity_eV": 1.75}, "film": {"formula": "InSb", "space_group": "F-43m", "lattice_lengths_A": [6.528, 6.528, 6.528], "face": "(110)", "cells_in_the_ending": 1, "outer_planes_before_relaxing": "InSb, InSb at 2.3 Å", "on_the_relaxed_bare_face": "each element's outermost atom lies at a depth of 0.0 Å for Sb and 0.8 Å for In", "note": "The lattice lengths are the unstrained crystal's, and the bare levels the strained film's.", "hse06_gap_eV": 0.09, "r2scan_rvv10_gap_without_spin_orbit_coupling_eV": 0.09, "spin_orbit_coupling_included": true, "bare_ionisation_energy_eV": 4.63, "bare_electron_affinity_eV": 4.54}, "fit": "1 cell of InSb(110) on 2 of LiC(101), with [1-10] along [010], in 30.9 Å² and 76 atoms; the film is strained by +4.2% and −1.6% in the plane and −0.3% along its normal", "values": {"valence_offset_eV": 1.75, "conduction_offset_eV": -2.8, "work_of_separation_J_per_m2": 0.19, "shortest_distance_across_A": 2.97, "interface_dipole_eV": -0.01, "alignment": "straddling (type I), with the lower conduction edge in InSb and the higher valence edge in InSb"}, "standard_errors": {}, "definitions": {"valence_offset_eV": "The film's valence edge less the substrate's.", "conduction_offset_eV": "The film's conduction edge less the substrate's.", "work_of_separation_J_per_m2": "The energy to part the interface into two relaxed slabs, with the film still strained.", "shortest_distance_across_A": "The shortest distance between an atom of the substrate and one of the film.", "interface_dipole_eV": "How far joining raises the film's levels against the substrate's, from where a common vacuum level puts them."}, "search": ["the learned potential PET-MAD, with D3's dispersion, relaxed 32 placings, and has a work of separation of 0.22 J/m² for this one", "LiC ends, before relaxing and in one cell of its face, in Li, C₂ at 0.7 Å, Li at 1.4 Å, Li at 3.0 Å", "InSb ends, before relaxing and in one cell of its face, in InSb, InSb at 2.3 Å"], "other_endings": [], "bonding": "shortest distance across 2.97 Å (Sb–Li, the film's atom first); contacts within 1.17 times their covalent radii and 0.7 Å of both atoms' shortest: Sb–Li 3.2 per nm² at 2.97 Å", "structure": {"cell_A": [[2.886, 3.851, 0.0], [-5.138, 3.851, 0.0], [0.0, 0.0, 56.0]], "symbols": "Li C C Li Li C C Li Li C C Li Li C C Li Li C C Li Li C C Li Li C C Li Li C C Li Li C C Li Li C C Li Li C C Li Li C C Li Li C C Li Li C C Li In Sb In Sb In Sb In Sb In Sb In Sb In Sb In Sb In Sb In Sb", "substrate_atoms": 56, "positions_from_the_learned_potential_A": [[0.48, 2.65, 6.55], [-3.37, 4.75, 7.07], [-2.61, 5.75, 7.07], [-1.29, 3.98, 7.78], [-3.13, 5.35, 9.33], [2.22, 3.57, 10.06], [0.09, 0.72, 10.06], [0.31, 2.78, 10.77], [-1.54, 4.16, 12.31], [-0.19, 2.37, 13.02], [0.56, 3.37, 13.02], [-3.23, 5.43, 13.73], [0.06, 2.96, 15.28], [-3.73, 5.02, 15.99], [-2.98, 6.02, 15.99], [-1.63, 4.23, 16.7], [-3.48, 5.61, 18.25], [1.88, 3.82, 18.96], [-0.25, 0.97, 18.96], [-0.03, 3.03, 19.68], [-1.88, 4.4, 21.23], [-0.53, 2.62, 21.92], [0.22, 3.61, 21.92], [-3.58, 5.67, 22.67], [-0.28, 3.19, 24.21], [1.07, 1.44, 24.91], [1.8, 2.45, 24.97], [-2.03, 4.47, 25.51], [-3.54, 2.65, 6.55], [0.65, 4.75, 7.07], [-1.49, 1.9, 7.07], [-0.16, 0.13, 7.78], [0.88, 5.35, 9.33], [-1.79, 3.57, 10.06], [-1.04, 4.57, 10.06], [-3.7, 2.78, 10.77], [-0.41, 0.31, 12.31], [-1.32, 6.22, 13.02], [-3.45, 3.37, 13.02], [-2.1, 1.58, 13.73], [-3.95, 2.96, 15.28], [0.28, 5.02, 15.99], [-1.85, 2.17, 15.99], [-0.5, 0.38, 16.7], [-2.35, 1.76, 18.25], [-2.13, 3.82, 18.96], [-1.38, 4.82, 18.96], [-4.04, 3.03, 19.68], [2.13, 4.4, 21.22], [-1.67, 6.47, 21.94], [-3.8, 3.61, 21.92], [0.43, 5.68, 22.64], [-1.39, 7.04, 24.25], [-0.1, 5.26, 24.89], [-2.22, 2.39, 24.85], [-0.91, 0.71, 25.43], [-0.99, 2.76, 48.66], [1.49, 3.9, 49.45], [-2.53, 6.93, 46.96], [-2.72, 4.07, 46.88], [-1.36, 3.06, 44.61], [1.33, 4.04, 44.61], [-2.49, 6.91, 42.31], [-2.69, 4.04, 42.31], [-1.36, 3.06, 40.01], [1.33, 4.04, 40.01], [-2.49, 6.91, 37.71], [-2.69, 4.04, 37.71], [-1.36, 3.06, 35.41], [1.33, 4.04, 35.41], [-2.49, 6.91, 33.11], [-2.69, 4.04, 33.11], [-1.4, 3.09, 30.77], [1.29, 4.08, 30.84], [-2.18, 6.63, 29.01], [-2.55, 3.92, 28.31]], "relaxed_positions_A": [[0.48, 2.65, 6.55], [-3.37, 4.75, 7.07], [-2.61, 5.75, 7.07], [-1.29, 3.98, 7.78], [-3.13, 5.35, 9.33], [2.22, 3.57, 10.06], [0.09, 0.72, 10.06], [0.31, 2.78, 10.77], [-1.54, 4.16, 12.31], [-0.19, 2.37, 13.02], [0.56, 3.37, 13.02], [-3.23, 5.43, 13.73], [0.06, 2.96, 15.28], [-3.73, 5.02, 15.99], [-2.98, 6.02, 15.99], [-1.63, 4.23, 16.7], [-3.48, 5.61, 18.25], [1.88, 3.82, 18.96], [-0.25, 0.97, 18.96], [-0.03, 3.03, 19.68], [-1.89, 4.41, 21.23], [-0.53, 2.62, 21.93], [0.22, 3.62, 21.93], [-3.57, 5.68, 22.67], [-0.28, 3.2, 24.2], [1.07, 1.44, 24.93], [1.81, 2.44, 24.97], [-2.01, 4.47, 25.47], [-3.54, 2.65, 6.55], [0.65, 4.75, 7.07], [-1.49, 1.9, 7.07], [-0.16, 0.13, 7.78], [0.88, 5.35, 9.33], [-1.79, 3.57, 10.06], [-1.04, 4.57, 10.06], [-3.7, 2.78, 10.77], [-0.41, 0.31, 12.31], [-1.32, 6.22, 13.02], [-3.45, 3.37, 13.02], [-2.1, 1.58, 13.73], [-3.95, 2.96, 15.28], [0.28, 5.02, 15.99], [-1.85, 2.17, 15.99], [-0.5, 0.38, 16.7], [-2.35, 1.76, 18.25], [-2.13, 3.82, 18.96], [-1.38, 4.82, 18.96], [-4.04, 3.03, 19.68], [2.13, 4.41, 21.23], [-1.67, 6.47, 21.94], [-3.8, 3.62, 21.94], [0.43, 5.68, 22.64], [-1.39, 7.05, 24.23], [-0.08, 5.26, 24.91], [-2.2, 2.4, 24.87], [-0.89, 0.69, 25.42], [-1.01, 2.76, 48.71], [1.48, 3.91, 49.5], [-2.55, 6.93, 47.01], [-2.74, 4.07, 46.93], [-1.38, 3.06, 44.66], [1.31, 4.05, 44.66], [-2.51, 6.91, 42.36], [-2.7, 4.05, 42.36], [-1.38, 3.06, 40.06], [1.31, 4.05, 40.06], [-2.51, 6.91, 37.76], [-2.7, 4.05, 37.76], [-1.38, 3.06, 35.46], [1.31, 4.05, 35.46], [-2.51, 6.91, 33.16], [-2.7, 4.05, 33.16], [-1.42, 3.09, 30.81], [1.28, 4.08, 30.88], [-2.17, 6.62, 29.06], [-2.55, 3.9, 28.34]], "largest_force_eV_per_A": 0.034}, "notes_on_the_results": {"warnings": ["r²SCAN inverts InSb's bands, at least with spin–orbit coupling, so its shifts are those of its p and s levels at Γ, which were told apart once beforehand. Its edges are less sure for that."]}, "run_times": ["structure search with the learned potential PET-MAD and D3 (76 atoms): 165 s on 16 vCPUs (AMD EPYC).", "r²SCAN+rVV10 potentials and edges of a bulk crystal in our DFT code, 2 runs (2 to 4 atoms): 5 s each on 16 vCPUs (AMD EPYC).", "HSE06 band edges of a bulk crystal in our DFT code, 2 runs (2 to 4 atoms): 4 to 6 s each on 16 vCPUs (AMD EPYC).", "r²SCAN+rVV10 relaxation of a slab in our DFT code, 3 runs (20 to 76 atoms): 53 to 261 s each on 16 vCPUs (Intel Xeon).", "r²SCAN+rVV10 single point of a slab in our DFT code, 3 runs (20 to 76 atoms): 26 to 119 s each on 16 vCPUs (Intel Xeon)."]}